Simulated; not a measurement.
{"formula": "Al2GeO4", "space_group": "Ama2", "property": "elastic stiffness", "method": {"name": "r²SCAN, from the stresses under strains of about 1% with the atoms relaxed, at 0 K", "program": "dft", "known_error": "In our tests of r²SCAN on semiconductors and insulators without moments, the bulk modulus was typically 6% from the measured one (167 crystals), and the shear modulus 4%, mostly too high (57)."}, "notes": ["The constants are the independent ones, in Voigt's notation, with x along a and y in the plane of a and b.", "The first three moduli are a polycrystal's, as Hill's means of Reuss's and Voigt's bounds, and they give the sound speeds and the Debye temperature. The hydrostatic bulk modulus is a single crystal's, in the limit of zero pressure. The minimum conductivity is Cahill's estimate of what vibrations alone would carry in the same solid fully disordered, at high temperature, and isn't the crystal's.", "An elastically stable crystal can still have unstable vibrations.", "The remaining notes are on the crystal's structure and ground state.", "The gap in r²SCAN is typically 20 to 30% too narrow, by our tests."], "values": {"bulk_modulus_GPa": 61.3, "shear_modulus_GPa": 36.2, "young_modulus_GPa": 90.7, "poisson_ratio": 0.25, "elastically_stable": true, "elastic_constants_GPa": {"C11": 136, "C12": 35.5, "C13": 43.5, "C22": 87.8, "C23": 15.8, "C33": 163, "C44": 19.5, "C55": 57.2, "C66": 25.2}, "density_g_per_cm3": 3.29, "hydrostatic_bulk_modulus_GPa": 58.6, "bulk_modulus_bounds_GPa": [58.6, 64.1], "shear_modulus_bounds_GPa": [32.5, 39.9], "universal_anisotropy_index": 1.2, "bulk_over_shear_modulus": 1.7, "young_moduli_along_x_y_z_GPa": [113, 78.4, 149], "linear_compressibilities_along_x_y_z_per_TPa": [3.57, 9.17, 4.3], "longitudinal_sound_speed_km_per_s": 5.77, "transverse_sound_speed_km_per_s": 3.32, "mean_sound_speed_km_per_s": 3.68, "debye_temperature_K": 458, "minimum_lattice_thermal_conductivity_W_per_m_K": 1.2}, "structure": {"cell": {"a": 8.102, "b": 9.571, "c": 4.963}, "sites": [["Al", "8c", 0.0522, 0.1677, 0], ["Ge", "4b", 0.25, 0.0825, 0.4914], ["O", "4a", 0, 0, 0.0708], ["O", "4b", 0.25, 0.1882, 0.1622], ["O", "8c", 0.0763, 0.2042, 0.6511]], "relaxed_in": "r²SCAN", "starting_structure": "a guess, made by putting other elements into another crystal's structure, and relaxing or resizing it with learned potentials"}, "ground_state": {"method": "r²SCAN", "program": "dft", "energy_above_hull_meV_per_atom": 139, "magnetic_order": "none"}, "run_times": {"this_property": ["r²SCAN relaxation in a fixed cell for the elastic constants, 7 runs (14 atoms, 108 k-points): from 9 s (2 steps) to 23 s (6 steps) on 16 vCPUs (AMD EPYC), summing to 1.9 min."]}}